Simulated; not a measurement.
{"formula": "Ta5S8", "space_group": "P312", "property": "magnetic ground state among collinear orders", "method": {"name": "r²SCAN+rVV10", "program": "dft", "known_error": "On metals with no moment on V to Ni or in an f shell in our tests, it told rightly whether a magnet has a net moment or is an antiferromagnet in 4 of 7, gave moments to 7 of 18 that have no magnetic order, and made weak magnets' moments several times too large. Its competing phases and elements may have used any of our builds. Put on one zero, their energies agreed within 0.13 meV per atom in nine of ten, but about one magnetic run in fifty ended in another state."}, "notes": ["The moments are spins alone, and a site's is that within a sphere whose radius is about 0.4 of its atom's shortest bond.", "A label such as Ta1 counts that element's sites, in the structure's order.", "The values with spin–orbit coupling rest on a further run, with no atom moved and the spins started along c. All the others leave it out.", "The magnetic orders were compared without spin–orbit coupling, which is strong on Ta, and can change which is lowest.", "r²SCAN+rVV10 can give a metal moments that are too large, or that the real one lacks, and can choose the wrong order."], "caution": "Some of these results are doubtful; see the notes after them.", "values": {"magnetic_order": "antiferromagnetic", "kind_of_order_is_decided_in_this_method": false, "net_moment_μB_per_formula_unit": 0.0, "site_moments_μB": {"Ta1": [0.86, -0.86], "Ta2": [0.04, -0.04], "Ta4": [0.04, -0.04], "Ta5": [0.68, -0.68]}, "with_spin_orbit": {"sizes_of_spin_moments_μB": {"Ta": {"from": 0.01, "to": 0.85}}}, "without_it_on_the_same_k_points": {"sizes_of_spin_moments_μB": {"Ta": {"from": 0.01, "to": 0.86}}}, "list_of_orders": [{"order": "spins opposed in none of the Ta1–Ta1 pairs at 5.74 Å, all of the Ta1–Ta5 pairs at 7.13 Å and none of the Ta5–Ta5 pairs at 12.22 Å", "energy_meV_per_magnetic_atom": -7.3}, {"order": "the ground state's order (spins opposed in none of the Ta1–Ta1 pairs at 5.74 Å, all of the Ta1–Ta5 pairs at 7.13 Å and all of the Ta5–Ta5 pairs at 12.22 Å)", "energy_meV_per_magnetic_atom": -5.4}, {"order": "spins opposed in none of the Ta1–Ta1 pairs at 5.74 Å, half of the Ta1–Ta5 pairs at 7.13 Å and all of the Ta5–Ta5 pairs at 12.22 Å", "energy_meV_per_magnetic_atom": -5.3}, {"order": "parallel spins", "energy_meV_per_magnetic_atom": 0}]}, "structure": {"cell": {"a": 5.735, "c": 24.862}, "sites": [["Ta", "1a", 0, 0, 0], ["Ta", "2g", 0, 0, 0.1275], ["Ta", "2g", 0, 0, 0.3789], ["Ta", "2h", "1/3", "2/3", 0.1255], ["Ta", "2h", "1/3", "2/3", 0.2538], ["Ta", "2h", "1/3", "2/3", 0.3802], ["Ta", "2i", "2/3", "1/3", 0.1264], ["Ta", "2i", "2/3", "1/3", 0.3789], ["S", "6l", 0.3334, 0.0019, 0.5586], ["S", "6l", 0.3333, -0.0006, 0.6851], ["S", "6l", 0.335, 0.0024, 0.1901], ["S", "6l", 0.3349, 0.001, 0.063]], "relaxed_in": "r²SCAN+rVV10", "starting_structure": "a guess, made by putting other elements into another crystal's structure, and relaxing or resizing it with learned potentials"}, "ground_state": {"method": "r²SCAN+rVV10", "program": "dft", "energy_above_hull_meV_per_atom": 20}, "notes_on_the_results": {"notes": ["By their coarse meshes of k-points, the list's energies can be several meV off.", "The crystal lies 20 meV per atom above another structure of this formula, one built by analogy with a form of Nb₄VS₈, in space group P6_3/mmc.", "The magnetic order is undecided, since the lowest states are too close to rank with confidence. One of them has a net moment of 0.6 μB per formula unit, and the values are for another. Spins are parallel out to 5.74 Å, and opposed in all of the Ta1–Ta5 pairs at 7.13 Å and in all at 9.15 Å. The spins form alternating (001) layers, 6.3 to 12.2 Å apart.", "This is the lowest state found from 13 collinear starts. The list's distances and energies, per magnetic atom, are from rougher runs with fewer k-points, on the structure relaxed from parallel spins. With the two compared states relaxed and with the full k-points, this state lies 9.5 meV per magnetic atom below parallel spins. The order that is lowest in the list ends 1.1 meV per magnetic atom above this one. The list leaves out further states, from +0.9 up. The atoms that count as magnetic here are 1/5 of the Ta."]}}